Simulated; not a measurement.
{"material": "Pnma NiSi(001) on P-3m1 CaMg₂Sb₂(10-11)", "family": "metals on semiconductors and insulators", "design": {"substrate": "CaMg2Sb2", "film": "NiSi", "fit": 1}, "method": "One abrupt interface between two stoichiometric slabs in vacuum, at 0 K, with the film strained to the substrate. Indices are on the axes of each space group's standard setting. Each crystal was relaxed beforehand in r²SCAN+rVV10 in VASP. The learned potential PET-MAD ranked its faces and endings, and with D3 chose the arrangement, and but for magnetic metals and some other magnets set the film's thinning and inner displacements and each slab's far face, which DFT holds as they are. r²SCAN+rVV10 in our DFT code (PAW, 480 eV, dipole correction) relaxed up to 6 Å on each side of the interface, and the same atoms of each slab alone, for up to three pairs of endings. The values are those of the pair with the highest work of separation less the cost of its two cuts, which is the potential's less what the bare slabs gain in DFT. Band edges are those of the unstrained bulk crystals in HSE06, plus any spin–orbit shift from r²SCAN in VASP, lined up by the atoms' potentials in each slab's middle, and followed to the interface along any field there.", "check_against_measurements": {"summary": "The barriers were compared with published measurements on 249 pairs, whatever face was measured and with a pair's two barriers related by its measured gap, and were 0.45 eV off for electrons and 0.53 for holes (root mean square), with the largest misses on wide gaps. Their differences between two substrates under one metal beat predicting none, though for electrons only narrowly without the gaps of over 5 eV, but those between two metals on one substrate didn't: they were 0.44 eV off against 0.38, though 70% of those measured at 0.2 eV or more had the right sign. The works were compared with those of 62 pairs, mostly from liquid drops on ceramics or glass and then raised by 28% (the median by which the solid metals' calculated surface energies exceed their liquids' measured surface tensions), and were 0.76 J/m² too high on average, most of all on nitrides, SiC and diamond, and their differences were worse than predicting none (1.04 against 0.54 J/m²). The dipole is unchecked. Where two metals' barriers were calculated to differ by 0.65 eV or more, the measured difference was typically a third of that, so a ranking of metals is the calculation's, and may not hold in real contacts. The 25 electron barriers that were calculated at 0.6 eV or less, with 1.5 eV or more for holes, were 0.5 eV too low on average. About a fifth of the library was added after this comparison: most of its magnets, ordered alloys and semimetals, every crystal of over 24 atoms, and those with Pr, Nd or a noble gas. Eleven electron barriers with those metals, seven of them Cr's, were then 0.77 eV off, or 0.43 without Cr on BN, which was 2.2 eV too low. Three more were stopped unfinished.", "properties": {"electron barrier": {"bar": "missed, with an error in a change of substrate of 0.63 eV, against a bar of 0.40 and 1.31 for predicting no change", "least_change_taken_as_resolved": "0.65 eV"}, "hole barrier": {"bar": "missed, with an error in a change of substrate of 0.80 eV, against a bar of 0.40 and 1.71 for predicting no change", "least_change_taken_as_resolved": "0.8 eV"}}, "failed": {"a barrier's change between two metals on one substrate": "an error of 0.44 eV, against a bar of 0.40 and 0.38 for predicting no change", "work of separation": "an error in a change of 1.04 J/m², against a bar of 0.45 and 0.54 for predicting no change"}}, "known_limit": "Against measurements of liquid metals on crystals with a gap, this method's works of separation did worse than predicting no change. They are those of ideal, clean faces, and can be many times the measured ones, above all on diamond, SiC and nitrides.", "warnings": ["Nothing tests how far the two crystals would react in time, or whether this interface could be grown. Other faces, endings or oxygen contents can give very different values."], "substrate": {"formula": "CaMg2Sb2", "space_group": "P-3m1", "lattice_lengths_A": [4.652, 4.652, 7.538], "face": "(10-11)", "cells_in_the_ending": 1, "outer_planes_before_relaxing": "Mg, Sb at 0.7 Å, Ca at 1.1 Å, Sb at 1.4 Å", "on_the_relaxed_bare_face": "each element's outermost atom lies at a depth of 0.0 Å for Mg, 0.3 Å for Sb and 0.8 Å for Ca", "hse06_gap_eV": 1.17, "r2scan_rvv10_gap_without_spin_orbit_coupling_eV": 1.15, "spin_orbit_coupling_included": true, "bare_ionisation_energy_eV": 3.85, "bare_electron_affinity_eV": 2.68}, "film": {"formula": "NiSi", "space_group": "Pnma", "lattice_lengths_A": [5.109, 3.329, 5.567], "face": "(001)", "cells_in_the_ending": 1, "outer_planes_before_relaxing": "Si, Ni at 0.6 Å, Ni at 1.3 Å, Si at 1.9 Å", "on_the_relaxed_bare_face": "each element's outermost atom lies at a depth of 0.0 Å for Si and 0.6 Å for Ni", "note": "The lattice lengths are the unstrained crystal's, and the bare levels the strained film's.", "bare_work_function_eV": 4.68}, "fit": "7 cells of NiSi(001) on 3 of CaMg₂Sb₂(10-11), with [210] along [1-10-1], in 119.3 Å² and 245 atoms; the film is strained by +3.2% and −3.0% in the plane and +0.6% along its normal", "values": {"electron_barrier_eV": 0.55, "hole_barrier_eV": 0.62, "work_of_separation_J_per_m2": 1.15, "shortest_distance_across_A": 2.44, "interface_dipole_eV": 1.45}, "standard_errors": {}, "definitions": {"electron_barrier_eV": "The substrate's conduction edge less the Fermi level.", "hole_barrier_eV": "The Fermi level less the substrate's valence edge.", "work_of_separation_J_per_m2": "The energy to part the interface into two relaxed slabs, with the film still strained.", "shortest_distance_across_A": "The shortest distance between an atom of the substrate and one of the film.", "interface_dipole_eV": "How far joining raises the film's levels against the substrate's, from where a common vacuum level puts them."}, "search": ["the learned potential PET-MAD, with D3's dispersion, relaxed 32 placings, and has a work of separation of 1.33 J/m² for this one", "CaMg₂Sb₂ ends, before relaxing and in one cell of its face, in Mg, Sb at 0.7 Å, Ca at 1.1 Å, Sb at 1.4 Å", "NiSi ends, before relaxing and in one cell of its face, in Si, Ni at 0.6 Å, Ni at 1.3 Å, Si at 1.9 Å"], "other_endings": [], "bonding": "shortest distance across 2.44 Å (Ni–Mg, the film's atom first); contacts within 1.17 times their covalent radii and 0.7 Å of both atoms' shortest: Ni–Mg 5.9 per nm² at 2.44–2.96 Å, Si–Mg 5.0 per nm² at 2.60–2.91 Å, Si–Sb 4.2 per nm² at 2.62–2.89 Å, Ni–Sb 1.7 per nm² at 2.80–2.88 Å, Ni–Ca 2.5 per nm² at 3.00–3.25 Å, Si–Ca 3.4 per nm² at 3.02–3.25 Å", "structure": {"cell_A": [[-6.978, -8.547, 0.0], [6.978, -8.547, 0.0], [0.0, 0.0, 50.4]], "symbols": "Mg Sb Ca Sb Mg Mg Sb Ca Sb Mg Mg Sb Ca Sb Mg Mg Sb Ca Sb Mg Mg Sb Ca Sb Mg Mg Sb Ca Sb Mg Mg Sb Ca Sb Mg Mg Sb Ca Sb Mg Mg Sb Ca Sb Mg Mg Sb Ca Sb Mg Mg Sb Ca Sb Mg Mg Sb Ca Sb Mg Mg Sb Ca Sb Mg Mg Sb Ca Sb Mg Mg Sb Ca Sb Mg Mg Sb Ca Sb Mg Mg Sb Ca Sb Mg Mg Sb Ca Sb Mg Mg Sb Ca Sb Mg Mg Sb Ca Sb Mg Mg Sb Ca Sb Mg Si Ni Ni Si Si Ni Ni Si Si Ni Ni Si Si Ni Ni Si Si Ni Ni Si Si Ni Ni Si Si Ni Ni Si Si Ni Ni Si Si Ni Ni Si Si Ni Ni Si Si Ni Ni Si Si Ni Ni Si Si Ni Ni Si Si Ni Ni Si Si Ni Ni Si Si Ni Ni Si Si Ni Ni Si Si Ni Ni Si Si Ni Ni Si Si Ni Ni Si Si Ni Ni Si Si Ni Ni Si Si Ni Ni Si Si Ni Ni Si Si Ni Ni Si Si Ni Ni Si Si Ni Ni Si Si Ni Ni Si Si Ni Ni Si Si Ni Ni Si Si Ni Ni Si Si Ni Ni Si Si Ni Ni Si Si Ni Ni Si Si Ni Ni Si", "substrate_atoms": 105, "positions_from_the_learned_potential_A": [[-2.33, -6.51, 6.61], [-0.0, -5.05, 6.97], [4.65, -11.34, 7.45], [-0.0, -0.58, 7.54], [-0.0, -7.73, 8.41], [0.0, -4.69, 9.81], [-2.33, -3.21, 10.59], [0.0, -0.92, 10.85], [-0.0, -7.23, 11.2], [-2.33, -5.78, 11.95], [4.65, -11.31, 13.38], [0.0, -1.32, 14.13], [-0.0, -7.6, 14.44], [-2.33, -5.33, 14.75], [0.0, -3.88, 15.5], [-0.0, -0.87, 16.94], [0.0, -7.96, 17.68], [-2.33, -5.7, 17.99], [-0.0, -3.43, 18.31], [4.65, -10.53, 19.05], [-0.0, -7.52, 20.49], [-2.33, -6.06, 21.24], [-0.0, -3.8, 21.55], [4.65, -10.08, 21.86], [0.0, -0.08, 22.61], [-2.33, -5.62, 24.04], [-0.02, -4.16, 24.79], [4.65, -10.42, 25.04], [-2.34, -8.25, 25.36], [-0.01, -6.82, 25.92], [-0.16, -3.45, 27.52], [4.54, -10.58, 28.46], [-2.33, -8.61, 28.59], [-0.21, -6.14, 28.57], [-2.2, -4.5, 30.02], [2.32, -6.51, 6.61], [-2.33, -13.6, 6.97], [-4.65, -11.34, 7.45], [-2.33, -9.12, 7.54], [4.65, -7.73, 8.41], [-2.32, -13.24, 9.81], [2.33, -3.21, 10.59], [-2.33, -9.47, 10.85], [4.65, -7.23, 11.2], [2.33, -5.78, 11.95], [-4.65, -11.31, 13.38], [-2.33, -9.86, 14.13], [4.65, -7.6, 14.44], [2.33, -5.33, 14.75], [-2.33, -12.42, 15.5], [-2.33, -9.41, 16.94], [4.65, -7.96, 17.68], [2.33, -5.7, 17.99], [-2.33, -11.98, 18.31], [-4.65, -10.53, 19.05], [4.65, -7.52, 20.49], [2.33, -6.06, 21.24], [-2.33, -12.34, 21.55], [-4.65, -10.08, 21.86], [-2.33, -8.63, 22.61], [2.33, -5.62, 24.04], [-2.33, -12.69, 24.79], [-4.68, -10.45, 25.02], [2.38, -8.18, 25.41], [4.7, -6.69, 26.11], [-2.3, -12.14, 27.58], [-4.71, -10.72, 28.27], [2.18, -8.4, 28.63], [4.64, -6.24, 28.94], [2.11, -4.86, 29.34], [-0.0, -15.06, 6.61], [2.32, -13.6, 6.97], [-0.0, -11.34, 7.45], [2.32, -9.12, 7.54], [-4.65, -7.73, 8.41], [2.33, -13.24, 9.81], [-0.0, -11.76, 10.59], [2.33, -9.47, 10.85], [-4.65, -7.23, 11.2], [0.0, -14.32, 11.95], [-0.0, -11.31, 13.38], [2.33, -9.86, 14.13], [-4.65, -7.6, 14.44], [-0.0, -13.88, 14.75], [2.33, -12.42, 15.5], [2.33, -9.41, 16.94], [-4.65, -7.96, 17.68], [-0.0, -14.24, 17.99], [2.33, -11.98, 18.31], [0.0, -10.53, 19.05], [-4.65, -7.52, 20.49], [0.0, -14.61, 21.24], [2.33, -12.34, 21.55], [-0.0, -10.08, 21.86], [2.33, -8.63, 22.61], [-0.0, -14.16, 24.04], [2.34, -12.73, 24.84], [0.02, -10.46, 25.1], [-0.02, -16.76, 25.44], [-4.65, -6.82, 26.07], [2.32, -12.16, 27.62], [0.04, -10.68, 28.38], [-0.01, -16.98, 28.95], [-4.63, -6.28, 28.85], [-0.03, -13.19, 29.49], [1.75, -11.27, 43.79], [-0.33, -12.08, 43.31], [-1.34, -14.57, 42.62], [0.77, -13.68, 42.11], [-0.0, -11.29, 41.17], [2.12, -10.37, 40.56], [1.11, -12.83, 39.9], [-1.01, -13.75, 39.26], [1.76, -11.23, 38.41], [-0.36, -12.16, 37.79], [-1.36, -14.6, 37.09], [0.76, -13.68, 36.48], [0.01, -11.32, 35.64], [2.1, -10.39, 34.93], [1.09, -12.83, 34.25], [-1.08, -13.76, 33.7], [1.59, -11.2, 32.66], [-0.72, -12.07, 32.12], [-1.18, -14.64, 31.47], [0.84, -13.54, 31.95], [-0.25, -16.16, 43.79], [4.66, -8.42, 43.31], [3.64, -10.91, 42.62], [5.75, -10.01, 42.11], [4.98, -7.62, 41.17], [0.12, -15.25, 40.56], [6.1, -9.17, 39.9], [3.98, -10.09, 39.26], [-0.23, -16.12, 38.41], [4.62, -8.5, 37.79], [3.63, -10.94, 37.09], [5.75, -10.01, 36.48], [4.98, -7.64, 35.6], [0.16, -15.27, 34.99], [6.13, -9.16, 34.35], [4.0, -10.09, 33.68], [-0.19, -16.1, 32.87], [4.9, -8.65, 32.16], [3.55, -10.89, 31.54], [-1.3, -1.89, 30.92], [-2.24, -3.95, 43.79], [2.66, -13.3, 43.31], [-5.33, -7.25, 42.62], [-3.22, -6.35, 42.11], [2.99, -12.51, 41.17], [-1.87, -3.04, 40.56], [-2.88, -5.5, 39.9], [-5.0, -6.42, 39.26], [-2.23, -3.91, 38.41], [2.63, -13.38, 37.79], [-5.35, -7.28, 37.09], [-3.22, -6.35, 36.48], [2.98, -12.53, 35.59], [-1.87, -3.05, 34.96], [-2.81, -5.5, 34.36], [-4.9, -6.41, 33.68], [-2.03, -3.81, 32.75], [-3.97, -4.89, 32.22], [-5.51, -7.08, 31.43], [-3.32, -6.8, 31.07], [-4.23, -8.83, 43.79], [0.67, -1.09, 43.31], [-0.35, -3.58, 42.62], [1.76, -2.69, 42.11], [-5.98, -8.85, 41.17], [-3.86, -7.93, 40.56], [-4.87, -10.39, 39.9], [-0.01, -2.76, 39.26], [-4.22, -8.79, 38.41], [0.64, -1.17, 37.79], [-0.36, -3.61, 37.09], [1.76, -2.69, 36.48], [-5.99, -8.87, 35.64], [-3.9, -7.95, 34.98], [-4.86, -10.28, 34.27], [0.06, -2.68, 33.72], [-4.26, -8.87, 32.48], [0.51, -1.05, 32.08], [-0.01, -3.57, 31.56], [1.92, -2.47, 30.92], [0.75, -5.17, 43.79], [-1.32, -5.98, 43.31], [-2.34, -8.47, 42.62], [-0.23, -7.57, 42.11], [-1.0, -5.18, 41.17], [1.12, -4.26, 40.56], [0.11, -6.73, 39.9], [-2.01, -7.65, 39.26], [0.76, -5.13, 38.41], [-1.36, -6.06, 37.79], [-2.35, -8.5, 37.09], [-0.23, -7.57, 36.48], [-1.01, -5.19, 35.66], [1.1, -4.28, 35.05], [0.01, -6.73, 34.36], [-2.05, -7.68, 33.72], [0.58, -5.15, 32.95], [-1.51, -5.99, 32.25], [-2.11, -8.54, 31.55], [-0.3, -7.37, 30.88], [-1.24, -10.05, 43.79], [-3.32, -10.86, 43.31], [2.64, -4.8, 42.62], [-2.22, -12.45, 42.11], [-2.99, -10.07, 41.17], [-0.87, -9.15, 40.56], [-1.88, -11.61, 39.9], [2.98, -3.98, 39.26], [-1.23, -10.01, 38.41], [-3.35, -10.94, 37.79], [2.63, -4.84, 37.09], [-2.23, -12.46, 36.48], [-3.01, -10.07, 35.61], [-0.87, -9.18, 35.02], [-1.86, -11.61, 34.37], [3.0, -3.87, 33.82], [-1.15, -10.0, 32.89], [-3.17, -10.96, 32.22], [2.36, -4.59, 31.77], [-2.57, -12.88, 31.06], [3.74, -6.39, 43.79], [1.67, -7.2, 43.31], [0.65, -9.69, 42.62], [2.76, -8.79, 42.11], [1.99, -6.4, 41.17], [4.11, -5.48, 40.56], [3.11, -7.95, 39.9], [0.99, -8.87, 39.26], [3.75, -6.35, 38.41], [1.63, -7.28, 37.79], [0.64, -9.72, 37.09], [2.76, -8.79, 36.48], [1.97, -6.45, 35.59], [4.07, -5.53, 34.98], [3.15, -7.94, 34.2], [0.97, -8.8, 33.69], [3.73, -6.32, 32.61], [1.51, -7.11, 32.25], [0.53, -9.48, 31.42], [2.76, -8.78, 31.65]], "relaxed_positions_A": [[-2.33, -6.51, 6.61], [-0.0, -5.05, 6.97], [4.65, -11.34, 7.45], [-0.0, -0.58, 7.54], [-0.0, -7.73, 8.41], [0.0, -4.69, 9.81], [-2.33, -3.21, 10.59], [0.0, -0.92, 10.85], [0.0, -7.23, 11.2], [-2.33, -5.78, 11.95], [4.65, -11.31, 13.38], [0.0, -1.32, 14.13], [0.0, -7.6, 14.44], [-2.33, -5.33, 14.75], [0.0, -3.88, 15.5], [0.0, -0.87, 16.94], [0.0, -7.96, 17.68], [-2.33, -5.7, 17.99], [0.0, -3.43, 18.31], [4.65, -10.53, 19.05], [0.0, -7.52, 20.49], [-2.33, -6.06, 21.24], [0.0, -3.8, 21.55], [4.65, -10.08, 21.86], [0.0, -0.08, 22.61], [-2.33, -5.62, 24.04], [-0.01, -4.17, 24.76], [4.66, -10.42, 25.04], [-2.34, -8.25, 25.35], [-0.01, -6.83, 25.92], [-0.12, -3.52, 27.51], [4.62, -10.59, 28.39], [-2.32, -8.64, 28.61], [-0.18, -6.19, 28.58], [-2.17, -4.48, 30.07], [2.32, -6.51, 6.61], [-2.33, -13.6, 6.97], [-4.65, -11.34, 7.45], [-2.33, -9.12, 7.54], [4.65, -7.73, 8.41], [-2.32, -13.24, 9.81], [2.33, -3.21, 10.59], [-2.33, -9.47, 10.85], [4.65, -7.23, 11.2], [2.33, -5.78, 11.95], [-4.65, -11.31, 13.38], [-2.33, -9.86, 14.13], [4.65, -7.6, 14.44], [2.33, -5.33, 14.75], [-2.33, -12.42, 15.5], [-2.33, -9.41, 16.94], [4.65, -7.96, 17.68], [2.33, -5.7, 17.99], [-2.33, -11.98, 18.31], [-4.65, -10.53, 19.05], [4.65, -7.52, 20.49], [2.33, -6.06, 21.24], [-2.33, -12.34, 21.55], [-4.65, -10.08, 21.86], [-2.33, -8.63, 22.61], [2.33, -5.62, 24.04], [-2.33, -12.69, 24.79], [-4.67, -10.45, 25.03], [2.39, -8.18, 25.39], [4.73, -6.71, 26.12], [-2.28, -12.15, 27.6], [-4.71, -10.74, 28.3], [2.21, -8.42, 28.62], [4.72, -6.23, 28.94], [2.15, -4.92, 29.37], [-0.0, -15.06, 6.61], [2.32, -13.6, 6.97], [-0.0, -11.34, 7.45], [2.32, -9.12, 7.54], [-4.65, -7.73, 8.41], [2.33, -13.24, 9.81], [-0.0, -11.76, 10.59], [2.33, -9.47, 10.85], [-4.65, -7.23, 11.2], [0.0, -14.32, 11.95], [0.0, -11.31, 13.38], [2.33, -9.86, 14.13], [-4.65, -7.6, 14.44], [0.0, -13.88, 14.75], [2.33, -12.42, 15.5], [2.33, -9.41, 16.94], [-4.65, -7.96, 17.68], [0.0, -14.24, 17.99], [2.33, -11.98, 18.31], [0.0, -10.53, 19.05], [-4.65, -7.52, 20.49], [0.0, -14.61, 21.24], [2.33, -12.34, 21.55], [0.0, -10.08, 21.86], [2.33, -8.63, 22.61], [0.0, -14.16, 24.04], [2.35, -12.73, 24.85], [0.03, -10.47, 25.1], [0.0, -16.76, 25.42], [-4.64, -6.82, 26.09], [2.35, -12.14, 27.65], [0.06, -10.65, 28.34], [0.04, -17.01, 29.05], [-4.63, -6.25, 28.87], [-0.01, -13.11, 29.57], [1.72, -11.25, 43.85], [-0.36, -12.06, 43.36], [-1.37, -14.55, 42.68], [0.74, -13.65, 42.16], [-0.03, -11.27, 41.22], [2.09, -10.35, 40.62], [1.08, -12.81, 39.95], [-1.04, -13.73, 39.32], [1.73, -11.21, 38.46], [-0.39, -12.14, 37.85], [-1.39, -14.58, 37.15], [0.73, -13.66, 36.53], [-0.02, -11.29, 35.68], [2.07, -10.36, 35.0], [1.05, -12.8, 34.3], [-1.11, -13.74, 33.72], [1.54, -11.15, 32.7], [-0.75, -12.03, 32.14], [-1.17, -14.6, 31.51], [0.86, -13.46, 32.0], [-0.28, -16.14, 43.85], [4.63, -8.4, 43.36], [3.61, -10.89, 42.68], [5.72, -9.99, 42.16], [4.95, -7.6, 41.22], [0.09, -15.23, 40.62], [6.07, -9.15, 39.95], [3.95, -10.07, 39.32], [-0.26, -16.1, 38.46], [4.59, -8.48, 37.85], [3.6, -10.92, 37.15], [5.72, -9.99, 36.53], [4.95, -7.61, 35.65], [0.12, -15.25, 35.02], [6.09, -9.15, 34.39], [3.96, -10.06, 33.74], [-0.24, -16.11, 32.89], [4.84, -8.65, 32.2], [3.52, -10.91, 31.67], [-1.37, -1.89, 30.94], [-2.27, -3.93, 43.85], [2.63, -13.28, 43.36], [-5.36, -7.22, 42.68], [-3.25, -6.33, 42.16], [2.96, -12.49, 41.22], [-1.9, -3.02, 40.62], [-2.91, -5.48, 39.95], [-5.03, -6.4, 39.32], [-2.26, -3.89, 38.46], [2.6, -13.36, 37.85], [-5.38, -7.26, 37.15], [-3.25, -6.33, 36.53], [2.95, -12.51, 35.63], [-1.91, -3.02, 35.03], [-2.82, -5.49, 34.41], [-4.93, -6.38, 33.73], [-2.06, -3.82, 32.81], [-3.95, -4.92, 32.2], [-5.54, -7.02, 31.49], [-3.33, -6.82, 31.09], [-4.26, -8.81, 43.85], [0.64, -1.07, 43.36], [-0.38, -3.56, 42.68], [1.73, -2.67, 42.16], [-6.01, -8.82, 41.22], [-3.89, -7.91, 40.62], [-4.9, -10.37, 39.95], [-0.04, -2.74, 39.32], [-4.25, -8.77, 38.46], [0.61, -1.15, 37.85], [-0.39, -3.59, 37.15], [1.73, -2.67, 36.53], [-6.01, -8.84, 35.68], [-3.92, -7.91, 35.03], [-4.88, -10.26, 34.31], [0.03, -2.66, 33.75], [-4.33, -8.92, 32.43], [0.44, -1.04, 32.08], [-0.03, -3.56, 31.61], [1.89, -2.49, 30.95], [0.72, -5.15, 43.85], [-1.35, -5.95, 43.36], [-2.37, -8.45, 42.68], [-0.26, -7.55, 42.16], [-1.03, -5.16, 41.22], [1.09, -4.24, 40.62], [0.09, -6.7, 39.95], [-2.03, -7.62, 39.32], [0.73, -5.11, 38.46], [-1.39, -6.03, 37.85], [-2.38, -8.48, 37.15], [-0.26, -7.55, 36.53], [-1.03, -5.16, 35.71], [1.09, -4.26, 35.1], [-0.02, -6.71, 34.4], [-2.08, -7.68, 33.74], [0.59, -5.13, 32.99], [-1.52, -5.98, 32.29], [-2.17, -8.57, 31.6], [-0.39, -7.37, 30.91], [-1.27, -10.03, 43.85], [-3.35, -10.84, 43.36], [2.61, -4.78, 42.68], [-2.25, -12.43, 42.16], [-3.02, -10.04, 41.22], [-0.9, -9.13, 40.62], [-1.91, -11.59, 39.95], [2.95, -3.96, 39.32], [-1.26, -9.99, 38.46], [-3.38, -10.92, 37.85], [2.6, -4.81, 37.15], [-2.26, -12.43, 36.53], [-3.05, -10.04, 35.65], [-0.9, -9.16, 35.08], [-1.9, -11.6, 34.41], [2.97, -3.86, 33.82], [-1.2, -9.98, 32.96], [-3.19, -10.97, 32.26], [2.35, -4.61, 31.79], [-2.58, -12.84, 31.05], [3.71, -6.37, 43.85], [1.64, -7.18, 43.36], [0.62, -9.67, 42.68], [2.73, -8.77, 42.16], [1.96, -6.38, 41.22], [4.08, -5.46, 40.62], [3.08, -7.93, 39.95], [0.96, -8.85, 39.32], [3.72, -6.33, 38.46], [1.6, -7.25, 37.85], [0.61, -9.7, 37.15], [2.73, -8.77, 36.53], [1.94, -6.43, 35.62], [4.04, -5.49, 35.02], [3.13, -7.93, 34.25], [0.95, -8.77, 33.74], [3.71, -6.36, 32.6], [1.47, -7.12, 32.28], [0.45, -9.44, 31.49], [2.72, -8.78, 31.58]], "largest_force_eV_per_A": 0.033}, "run_times": ["structure search with the learned potential PET-MAD and D3 (245 atoms): 528 s on 16 vCPUs (AMD EPYC).", "r²SCAN+rVV10 potentials and edges of a bulk crystal in our DFT code (5 atoms): 6 s on 16 vCPUs (Intel Xeon).", "HSE06 band edges of a bulk crystal in our DFT code (5 atoms): 7 s on 16 vCPUs (AMD EPYC).", "r²SCAN+rVV10 relaxation of a slab in our DFT code, 3 runs (105 to 245 atoms): 147 to 1,128 s each on 16 vCPUs (AMD EPYC, Intel Xeon).", "r²SCAN+rVV10 single point of a slab in our DFT code (245 atoms): 773 s on 60 vCPUs (AMD EPYC).", "r²SCAN+rVV10 single point of a slab in our DFT code, 2 runs (105 to 140 atoms): 205 to 400 s each on 16 vCPUs (AMD EPYC, Intel Xeon)."]}